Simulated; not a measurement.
{"material": "P6/mmm SrAg₅(0001) on P-4m2 InGaP₂(100) [zincblende (110)]", "family": "metals on semiconductors and insulators", "design": {"substrate": "InGaP2", "film": "SrAg5", "fit": 1}, "method": "One abrupt interface between two stoichiometric slabs in vacuum, at 0 K, with the film strained to the substrate. Indices are on the axes of each space group's standard setting. Each crystal was relaxed beforehand in r²SCAN+rVV10 in VASP. The learned potential PET-MAD ranked its faces and endings, and with D3 chose the arrangement, and but for magnetic metals and some other magnets set the film's thinning and inner displacements and each slab's far face, which DFT holds as they are. r²SCAN+rVV10 in our DFT code (PAW, 480 eV, dipole correction) relaxed up to 6 Å on each side of the interface, and the same atoms of each slab alone, for up to three pairs of endings. The values are those of the pair with the highest work of separation less the cost of its two cuts, which is the potential's less what the bare slabs gain in DFT. Band edges are those of the unstrained bulk crystals in HSE06, plus any spin–orbit shift from r²SCAN in VASP, lined up by the atoms' potentials in each slab's middle, and followed to the interface along any field there.", "check_against_measurements": {"summary": "The barriers were compared with published measurements on 249 pairs, whatever face was measured and with a pair's two barriers related by its measured gap, and were 0.45 eV off for electrons and 0.53 for holes (root mean square), with the largest misses on wide gaps. Their differences between two substrates under one metal beat predicting none, though for electrons only narrowly without the gaps of over 5 eV, but those between two metals on one substrate didn't: they were 0.44 eV off against 0.38, though 70% of those measured at 0.2 eV or more had the right sign. The works were compared with those of 62 pairs, mostly from liquid drops on ceramics or glass and then raised by 28% (the median by which the solid metals' calculated surface energies exceed their liquids' measured surface tensions), and were 0.76 J/m² too high on average, most of all on nitrides, SiC and diamond, and their differences were worse than predicting none (1.04 against 0.54 J/m²). The dipole is unchecked. Where two metals' barriers were calculated to differ by 0.65 eV or more, the measured difference was typically a third of that, so a ranking of metals is the calculation's, and may not hold in real contacts. The 25 electron barriers that were calculated at 0.6 eV or less, with 1.5 eV or more for holes, were 0.5 eV too low on average. About a fifth of the library was added after this comparison: most of its magnets, ordered alloys and semimetals, every crystal of over 24 atoms, and those with Pr, Nd or a noble gas. Eleven electron barriers with those metals, seven of them Cr's, were then 0.77 eV off, or 0.43 without Cr on BN, which was 2.2 eV too low. Three more were stopped unfinished.", "properties": {"electron barrier": {"bar": "missed, with an error in a change of substrate of 0.63 eV, against a bar of 0.40 and 1.31 for predicting no change", "least_change_taken_as_resolved": "0.65 eV"}, "hole barrier": {"bar": "missed, with an error in a change of substrate of 0.80 eV, against a bar of 0.40 and 1.71 for predicting no change", "least_change_taken_as_resolved": "0.8 eV"}}, "failed": {"a barrier's change between two metals on one substrate": "an error of 0.44 eV, against a bar of 0.40 and 0.38 for predicting no change", "work of separation": "an error in a change of 1.04 J/m², against a bar of 0.45 and 0.54 for predicting no change"}}, "known_limit": "Against measurements of liquid metals on crystals with a gap, this method's works of separation did worse than predicting no change. They are those of ideal, clean faces, and can be many times the measured ones, above all on diamond, SiC and nitrides.", "warnings": ["Under this face, InGaP₂'s ordered cell has planes with unlike shares of In and Ga, where a random alloy's are alike. So its bare levels and the values belong to this ordering and ending, and needn't be the alloy's.", "InGaP₂ is a small ordered cell, which stands for a crystal whose mixed atoms are usually disordered. Its gap and band edges may differ from a random one's by a few tenths of an eV.", "Nothing tests how far the two crystals would react in time, or whether this interface could be grown. Other faces, endings or oxygen contents can give very different values."], "substrate": {"formula": "InGaP2", "space_group": "P-4m2", "lattice_lengths_A": [3.985, 3.985, 5.709], "face": "(100)", "cells_in_the_ending": 1, "outer_planes_before_relaxing": "InP, GaP at 2.0 Å", "on_the_relaxed_bare_face": "each element's outermost atom lies at a depth of 0.0 Å for P, 0.6 Å for In and 2.1 Å for Ga", "hse06_gap_eV": 1.78, "r2scan_rvv10_gap_without_spin_orbit_coupling_eV": 1.39, "spin_orbit_coupling_included": true, "bare_ionisation_energy_eV": 5.42, "bare_electron_affinity_eV": 3.64}, "film": {"formula": "SrAg5", "space_group": "P6/mmm", "lattice_lengths_A": [5.697, 5.697, 4.548], "face": "(0001)", "cells_in_the_ending": 1, "outer_planes_before_relaxing": "SrAg₂, Ag₃ at 2.3 Å", "on_the_relaxed_bare_face": "each element's outermost atom lies at a depth of 0.0 Å for Ag and 0.3 Å for Sr", "note": "The lattice lengths are the unstrained crystal's, and the bare levels the strained film's.", "bare_work_function_eV": 3.69}, "fit": "4 cells of SrAg₅(0001) on 5 of InGaP₂(100), with [11-20] along [001], in 113.7 Å² and 192 atoms; the film is strained by +1.0% and +0.2% in the plane and −0.3% along its normal", "values": {"electron_barrier_eV": 0.95, "hole_barrier_eV": 0.83, "work_of_separation_J_per_m2": 1.37, "shortest_distance_across_A": 2.65, "interface_dipole_eV": -0.9}, "standard_errors": {}, "definitions": {"electron_barrier_eV": "The substrate's conduction edge less the Fermi level.", "hole_barrier_eV": "The Fermi level less the substrate's valence edge.", "work_of_separation_J_per_m2": "The energy to part the interface into two relaxed slabs, with the film still strained.", "shortest_distance_across_A": "The shortest distance between an atom of the substrate and one of the film.", "interface_dipole_eV": "How far joining raises the film's levels against the substrate's, from where a common vacuum level puts them."}, "search": ["the learned potential PET-MAD, with D3's dispersion, relaxed 32 placings of 4 pairs of endings, and has a work of separation of 1.44 J/m² for this one", "InGaP₂ ends, before relaxing and in one cell of its face, in InP, GaP at 2.0 Å", "SrAg₅ ends, before relaxing and in one cell of its face, in SrAg₂, Ag₃ at 2.3 Å", "InGaP₂'s indices are on its ordered cell's axes, and its (100) is the (110) face of its parent zincblende"], "other_endings": ["in the same DFT with InGaP₂ ending in GaP, InP at 2.0 Å, which ranks 0.08 J/m² behind: electron barrier 0.90 eV, hole barrier 0.88 eV, dipole −1.19 eV and work of separation 1.29 J/m², with a bare ionisation energy of 5.76 eV for InGaP₂ and Ag–Ga nearest across (its joined cell's furthest atom, of Sr, moved 0.72 Å)", "in the same DFT with SrAg₅ ending in Ag₃, SrAg₂ at 2.3 Å, which ranks 0.18 J/m² behind: electron barrier 1.04 eV, hole barrier 0.74 eV, dipole −0.51 eV and work of separation 1.18 J/m², with a bare work function of 4.16 eV for SrAg₅ and Ag–P nearest across (its joined cell's furthest atom, of Sr, moved 0.36 Å)"], "bonding": "shortest distance across 2.65 Å (Ag–P, the film's atom first); contacts within 1.17 times their covalent radii and 0.7 Å of both atoms' shortest: Ag–P 7.0 per nm² at 2.65–2.82 Å, Ag–In 8.8 per nm² at 2.70–2.98 Å, Sr–P 4.4 per nm² at 3.02–3.27 Å, Sr–In 1.8 per nm² at 3.21 Å", "structure": {"cell_A": [[0.0, 5.709, 0.0], [-19.923, 0.0, 0.0], [0.0, 0.0, 50.4]], "symbols": "Ga P In P Ga P In P Ga P In P Ga P In P Ga P In P Ga P In P Ga P In P Ga P In P Ga P In P Ga P In P Ga P In P Ga P In P Ga P In P Ga P In P Ga P In P Ga P In P Ga P In P Ga P In P Ga P In P Ga P In P Ga P In P Ga P In P Ga P In P Ga P In P Ga P In P Ga P In P Ga P In P Ga P In P Ga P In P Ga P In P Ag Ag Ag Sr Ag Ag Ag Ag Ag Sr Ag Ag Ag Ag Ag Sr Ag Ag Ag Ag Ag Sr Ag Ag Ag Ag Ag Sr Ag Ag Ag Ag Ag Sr Ag Ag Ag Ag Ag Sr Ag Ag Ag Ag Ag Sr Ag Ag Ag Ag Ag Sr Ag Ag Ag Ag Ag Sr Ag Ag Ag Ag Ag Sr Ag Ag Ag Ag Ag Sr Ag Ag", "substrate_atoms": 120, "positions_from_the_learned_potential_A": [[-13.95, 2.5, 8.08], [-15.94, 1.45, 7.39], [-15.94, 0.02, 9.52], [-13.95, 4.18, 9.7], [-13.94, 2.84, 11.67], [-15.94, 1.52, 11.61], [-15.94, 0.0, 13.63], [-13.95, 4.16, 13.63], [-13.95, 2.85, 15.62], [-15.94, 1.55, 15.62], [-15.94, 0.0, 17.62], [-13.95, 4.16, 17.62], [-13.95, 2.85, 19.61], [-15.94, 1.55, 19.61], [-15.94, 0.0, 21.6], [-13.95, 4.16, 21.6], [-13.95, 2.85, 23.59], [-15.94, 1.55, 23.59], [-15.94, 5.68, 25.56], [-13.96, 4.12, 25.58], [-13.94, 2.75, 27.51], [-15.94, 1.42, 27.63], [-15.94, 5.33, 29.44], [-13.86, 3.8, 29.62], [-9.97, 2.5, 8.08], [-11.96, 1.45, 7.39], [-11.95, 0.02, 9.52], [-9.96, 4.18, 9.7], [-9.96, 2.84, 11.67], [-11.95, 1.52, 11.61], [-11.95, 0.0, 13.63], [-9.96, 4.16, 13.63], [-9.96, 2.85, 15.62], [-11.95, 1.55, 15.62], [-11.95, 0.0, 17.62], [-9.96, 4.16, 17.62], [-9.96, 2.85, 19.61], [-11.95, 1.55, 19.61], [-11.95, 0.0, 21.6], [-9.96, 4.16, 21.6], [-9.96, 2.85, 23.59], [-11.95, 1.55, 23.59], [-11.96, 5.66, 25.53], [-9.94, 4.18, 25.57], [-10.0, 2.91, 27.56], [-11.94, 1.5, 27.5], [-12.13, 0.05, 29.54], [-10.09, 4.05, 29.63], [-5.98, 2.5, 8.08], [-7.97, 1.45, 7.39], [-7.97, 0.02, 9.52], [-5.98, 4.18, 9.7], [-5.97, 2.84, 11.67], [-7.97, 1.52, 11.61], [-7.97, 0.0, 13.63], [-5.98, 4.16, 13.63], [-5.98, 2.85, 15.62], [-7.97, 1.55, 15.62], [-7.97, 0.0, 17.62], [-5.98, 4.16, 17.62], [-5.98, 2.85, 19.61], [-7.97, 1.55, 19.61], [-7.97, 0.0, 21.6], [-5.98, 4.16, 21.6], [-5.98, 2.85, 23.59], [-7.97, 1.55, 23.59], [-7.95, 0.06, 25.63], [-5.98, 4.19, 25.62], [-5.98, 3.03, 27.7], [-7.97, 1.67, 27.61], [-8.34, 0.21, 29.61], [-5.98, 4.49, 29.66], [-2.0, 2.5, 8.08], [-3.99, 1.45, 7.39], [-3.98, 0.02, 9.52], [-1.99, 4.18, 9.7], [-1.99, 2.84, 11.67], [-3.98, 1.52, 11.61], [-3.98, 0.0, 13.63], [-1.99, 4.16, 13.63], [-1.99, 2.85, 15.62], [-3.98, 1.55, 15.62], [-3.98, 0.0, 17.62], [-1.99, 4.16, 17.62], [-1.99, 2.85, 19.61], [-3.98, 1.55, 19.61], [-3.98, 0.0, 21.6], [-1.99, 4.16, 21.6], [-1.99, 2.85, 23.59], [-3.98, 1.55, 23.59], [-4.0, 0.06, 25.64], [-2.02, 4.18, 25.57], [-1.95, 2.92, 27.56], [-3.98, 1.67, 27.61], [-3.62, 0.22, 29.63], [-1.88, 4.06, 29.63], [-17.93, 2.5, 8.08], [-0.0, 1.45, 7.39], [-19.92, 0.02, 9.52], [-17.93, 4.18, 9.7], [-17.93, 2.84, 11.67], [-19.92, 1.52, 11.61], [0.0, 0.0, 13.63], [-17.93, 4.16, 13.63], [-17.93, 2.85, 15.62], [0.0, 1.55, 15.62], [0.0, 0.0, 17.62], [-17.93, 4.16, 17.62], [-17.93, 2.85, 19.61], [0.0, 1.55, 19.61], [0.0, 0.0, 21.6], [-17.93, 4.16, 21.6], [-17.93, 2.85, 23.59], [0.0, 1.55, 23.59], [-19.92, 5.66, 25.54], [-17.92, 4.12, 25.58], [-17.94, 2.75, 27.51], [-0.01, 1.5, 27.5], [-19.75, 0.06, 29.55], [-18.03, 3.81, 29.61], [-13.45, 0.8, 43.01], [-10.96, 2.22, 43.01], [-13.45, 3.65, 43.01], [-15.93, 2.22, 40.89], [-12.62, 2.22, 40.77], [-14.27, 5.08, 40.77], [-13.45, 0.79, 38.52], [-10.96, 2.22, 38.52], [-13.45, 3.64, 38.52], [-15.94, 2.22, 36.27], [-12.61, 2.25, 36.24], [-14.3, 5.07, 36.23], [-13.45, 0.87, 34.02], [-10.96, 2.21, 33.95], [-13.45, 3.68, 33.91], [-15.95, 2.56, 31.64], [-12.56, 2.12, 31.49], [-14.23, 5.43, 31.69], [-8.47, 3.65, 43.01], [-5.98, 5.08, 43.01], [-8.47, 0.79, 43.01], [-10.95, 5.07, 40.89], [-7.63, 5.08, 40.77], [-9.29, 2.22, 40.77], [-8.46, 3.64, 38.52], [-5.97, 5.08, 38.52], [-8.47, 0.79, 38.52], [-10.99, 5.06, 36.45], [-7.72, 5.12, 36.26], [-9.32, 2.15, 36.24], [-8.44, 3.55, 34.06], [-5.98, 5.01, 34.14], [-8.4, 0.78, 33.85], [-10.83, 5.03, 32.38], [-7.47, 4.66, 31.82], [-9.37, 2.23, 31.47], [-3.49, 0.8, 43.01], [-1.0, 2.22, 43.01], [-3.49, 3.65, 43.01], [-5.97, 2.22, 40.89], [-2.65, 2.22, 40.77], [-4.31, 5.08, 40.77], [-3.48, 0.79, 38.52], [-0.99, 2.22, 38.52], [-3.49, 3.64, 38.52], [-5.98, 2.23, 36.32], [-2.63, 2.14, 36.24], [-4.23, 5.13, 36.26], [-3.57, 0.79, 33.83], [-1.0, 2.22, 33.96], [-3.51, 3.55, 34.06], [-5.99, 1.87, 31.6], [-2.58, 2.25, 31.47], [-4.49, 4.65, 31.82], [-18.43, 3.65, 43.01], [-15.94, 5.08, 43.01], [-18.43, 0.79, 43.01], [-0.99, 5.07, 40.89], [-17.6, 5.08, 40.77], [-19.25, 2.22, 40.77], [-18.43, 3.64, 38.52], [-15.94, 5.08, 38.52], [-18.43, 0.79, 38.52], [-0.95, 5.05, 36.45], [-17.57, 5.07, 36.23], [-19.26, 2.24, 36.25], [-18.43, 3.68, 33.91], [-15.94, 5.16, 33.92], [-18.43, 0.86, 34.02], [-1.14, 5.04, 32.39], [-17.65, 5.43, 31.69], [-19.33, 2.11, 31.5]], "relaxed_positions_A": [[-13.95, 2.5, 8.08], [-15.94, 1.45, 7.39], [-15.94, 0.02, 9.52], [-13.95, 4.18, 9.7], [-13.94, 2.84, 11.67], [-15.94, 1.52, 11.61], [-15.94, 0.0, 13.63], [-13.95, 4.16, 13.63], [-13.95, 2.85, 15.62], [-15.94, 1.55, 15.62], [-15.94, 0.0, 17.62], [-13.95, 4.16, 17.62], [-13.95, 2.85, 19.61], [-15.94, 1.55, 19.61], [-15.94, 0.0, 21.6], [-13.95, 4.16, 21.6], [-13.95, 2.85, 23.59], [-15.94, 1.55, 23.59], [-15.94, 5.67, 25.56], [-13.96, 4.11, 25.58], [-13.94, 2.73, 27.52], [-15.94, 1.41, 27.63], [-15.94, 5.35, 29.48], [-13.87, 3.78, 29.62], [-9.97, 2.5, 8.08], [-11.96, 1.45, 7.39], [-11.95, 0.02, 9.52], [-9.96, 4.18, 9.7], [-9.96, 2.84, 11.67], [-11.95, 1.52, 11.61], [-11.95, 0.0, 13.63], [-9.96, 4.16, 13.63], [-9.96, 2.85, 15.62], [-11.95, 1.55, 15.62], [-11.95, 0.0, 17.62], [-9.96, 4.16, 17.62], [-9.96, 2.85, 19.61], [-11.95, 1.55, 19.61], [-11.95, 0.0, 21.6], [-9.96, 4.16, 21.6], [-9.96, 2.85, 23.59], [-11.95, 1.55, 23.59], [-11.96, 5.66, 25.54], [-9.94, 4.18, 25.57], [-10.01, 2.91, 27.57], [-11.94, 1.49, 27.51], [-12.16, 0.05, 29.56], [-10.09, 4.06, 29.64], [-5.98, 2.5, 8.08], [-7.97, 1.45, 7.39], [-7.97, 0.02, 9.52], [-5.98, 4.18, 9.7], [-5.97, 2.84, 11.67], [-7.97, 1.52, 11.61], [-7.97, 0.0, 13.63], [-5.98, 4.16, 13.63], [-5.98, 2.85, 15.62], [-7.97, 1.55, 15.62], [-7.97, 0.0, 17.62], [-5.98, 4.16, 17.62], [-5.98, 2.85, 19.61], [-7.97, 1.55, 19.61], [-7.97, 0.0, 21.6], [-5.98, 4.16, 21.6], [-5.98, 2.85, 23.59], [-7.97, 1.55, 23.59], [-7.95, 0.05, 25.64], [-5.98, 4.19, 25.61], [-5.98, 3.04, 27.71], [-7.97, 1.68, 27.6], [-8.35, 0.25, 29.63], [-5.98, 4.5, 29.66], [-2.0, 2.5, 8.08], [-3.99, 1.45, 7.39], [-3.98, 0.02, 9.52], [-1.99, 4.18, 9.7], [-1.99, 2.84, 11.67], [-3.98, 1.52, 11.61], [-3.98, 0.0, 13.63], [-1.99, 4.16, 13.63], [-1.99, 2.85, 15.62], [-3.98, 1.55, 15.62], [-3.98, 0.0, 17.62], [-1.99, 4.16, 17.62], [-1.99, 2.85, 19.61], [-3.98, 1.55, 19.61], [-3.98, 0.0, 21.6], [-1.99, 4.16, 21.6], [-1.99, 2.85, 23.59], [-3.98, 1.55, 23.59], [-4.0, 0.05, 25.64], [-2.01, 4.18, 25.57], [-1.95, 2.91, 27.57], [-3.98, 1.68, 27.6], [-3.61, 0.25, 29.63], [-1.87, 4.06, 29.64], [-17.93, 2.5, 8.08], [-0.0, 1.45, 7.39], [-19.92, 0.02, 9.52], [-17.93, 4.18, 9.7], [-17.93, 2.84, 11.67], [-19.92, 1.52, 11.61], [0.0, 0.0, 13.63], [-17.93, 4.16, 13.63], [-17.93, 2.85, 15.62], [0.0, 1.55, 15.62], [0.0, 0.0, 17.62], [-17.93, 4.16, 17.62], [-17.93, 2.85, 19.61], [0.0, 1.55, 19.61], [0.0, 0.0, 21.6], [-17.93, 4.16, 21.6], [-17.93, 2.85, 23.59], [0.0, 1.55, 23.59], [-19.92, 5.66, 25.54], [-17.92, 4.11, 25.58], [-17.94, 2.73, 27.52], [-0.02, 1.49, 27.51], [-19.72, 0.05, 29.56], [-18.02, 3.78, 29.62], [-13.46, 0.8, 43.02], [-10.96, 2.23, 43.01], [-13.46, 3.65, 43.02], [-15.94, 2.22, 40.9], [-12.62, 2.23, 40.78], [-14.28, 5.08, 40.78], [-13.45, 0.79, 38.53], [-10.96, 2.23, 38.53], [-13.45, 3.65, 38.53], [-15.94, 2.23, 36.26], [-12.62, 2.26, 36.25], [-14.3, 5.07, 36.22], [-13.44, 0.89, 34.03], [-10.96, 2.23, 33.97], [-13.44, 3.7, 33.91], [-15.94, 2.57, 31.66], [-12.56, 2.15, 31.51], [-14.21, 5.45, 31.71], [-8.47, 3.66, 43.02], [-5.98, 5.08, 43.01], [-8.48, 0.8, 43.02], [-10.96, 5.08, 40.9], [-7.64, 5.08, 40.78], [-9.3, 2.23, 40.78], [-8.47, 3.65, 38.53], [-5.98, 5.08, 38.53], [-8.47, 0.79, 38.53], [-10.99, 5.06, 36.47], [-7.72, 5.11, 36.27], [-9.31, 2.15, 36.25], [-8.44, 3.55, 34.07], [-5.98, 5.02, 34.14], [-8.4, 0.79, 33.88], [-10.81, 5.07, 32.39], [-7.49, 4.66, 31.84], [-9.34, 2.25, 31.49], [-3.49, 0.8, 43.02], [-1.0, 2.23, 43.01], [-3.49, 3.65, 43.02], [-5.98, 2.22, 40.9], [-2.66, 2.23, 40.78], [-4.31, 5.08, 40.78], [-3.49, 0.79, 38.53], [-1.0, 2.23, 38.53], [-3.49, 3.65, 38.53], [-5.98, 2.23, 36.3], [-2.64, 2.15, 36.25], [-4.23, 5.11, 36.27], [-3.56, 0.79, 33.88], [-1.0, 2.24, 33.97], [-3.51, 3.56, 34.08], [-5.98, 1.88, 31.61], [-2.62, 2.26, 31.49], [-4.47, 4.66, 31.84], [-18.44, 3.66, 43.02], [-15.94, 5.08, 43.01], [-18.44, 0.8, 43.02], [-0.99, 5.08, 40.9], [-17.6, 5.08, 40.78], [-19.26, 2.23, 40.78], [-18.43, 3.65, 38.53], [-15.94, 5.08, 38.53], [-18.43, 0.79, 38.53], [-0.96, 5.06, 36.47], [-17.58, 5.07, 36.22], [-19.26, 2.26, 36.26], [-18.44, 3.7, 33.91], [-15.94, 5.17, 33.91], [-18.44, 0.89, 34.03], [-1.15, 5.07, 32.39], [-17.67, 5.45, 31.71], [-19.33, 2.15, 31.51]], "largest_force_eV_per_A": 0.022}, "run_times": ["structure search with the learned potential PET-MAD and D3 (192 atoms): 364 s on 16 vCPUs (AMD EPYC).", "r²SCAN+rVV10 potentials and edges of a bulk crystal in our DFT code (4 atoms): 5 s on 16 vCPUs (AMD EPYC).", "HSE06 band edges of a bulk crystal in our DFT code (4 atoms): 8 s on 16 vCPUs (AMD EPYC).", "r²SCAN+rVV10 relaxation of a slab in our DFT code, 7 runs (72 to 192 atoms): 67 to 1,070 s each on 16 vCPUs (AMD EPYC, Intel Xeon).", "r²SCAN+rVV10 single point of a slab in our DFT code, 3 runs (192 atoms): 289 to 368 s each on 60 vCPUs (Intel Xeon).", "r²SCAN+rVV10 single point of a slab in our DFT code, 4 runs (72 to 120 atoms): 93 to 144 s each on 16 vCPUs (AMD EPYC, Intel Xeon)."]}